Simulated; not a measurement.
{"material": "R-3m Sb(01-15) on I4mm BaSrTi₂O₆(110) [perovskite (100)]", "family": "metals on semiconductors and insulators", "design": {"substrate": "BaSrTi2O6", "film": "Sb", "fit": 1}, "method": "One abrupt interface between two stoichiometric slabs in vacuum, at 0 K, with the film strained to the substrate. Indices are on the axes of each space group's standard setting. Each crystal was relaxed beforehand in r²SCAN+rVV10 in VASP. The learned potential PET-MAD ranked its faces and endings, and with D3 chose the arrangement, and but for magnetic metals and some other magnets set the film's thinning and inner displacements and each slab's far face, which DFT holds as they are. r²SCAN+rVV10 in our DFT code (PAW, 480 eV, dipole correction) relaxed up to 6 Å on each side of the interface, and the same atoms of each slab alone, for up to three pairs of endings. The values are those of the pair with the highest work of separation less the cost of its two cuts, which is the potential's less what the bare slabs gain in DFT. Band edges are those of the unstrained bulk crystals in HSE06, plus any spin–orbit shift from r²SCAN in VASP, lined up by the atoms' potentials in each slab's middle, and followed to the interface along any field there.", "check_against_measurements": {"summary": "The barriers were compared with published measurements on 249 pairs, whatever face was measured and with a pair's two barriers related by its measured gap, and were 0.45 eV off for electrons and 0.53 for holes (root mean square), with the largest misses on wide gaps. Their differences between two substrates under one metal beat predicting none, though for electrons only narrowly without the gaps of over 5 eV, but those between two metals on one substrate didn't: they were 0.44 eV off against 0.38, though 70% of those measured at 0.2 eV or more had the right sign. The works were compared with those of 62 pairs, mostly from liquid drops on ceramics or glass and then raised by 28% (the median by which the solid metals' calculated surface energies exceed their liquids' measured surface tensions), and were 0.76 J/m² too high on average, most of all on nitrides, SiC and diamond, and their differences were worse than predicting none (1.04 against 0.54 J/m²). The dipole is unchecked. Where two metals' barriers were calculated to differ by 0.65 eV or more, the measured difference was typically a third of that, so a ranking of metals is the calculation's, and may not hold in real contacts. The 25 electron barriers that were calculated at 0.6 eV or less, with 1.5 eV or more for holes, were 0.5 eV too low on average. About a fifth of the library was added after this comparison: most of its magnets, ordered alloys and semimetals, every crystal of over 24 atoms, and those with Pr, Nd or a noble gas. Eleven electron barriers with those metals, seven of them Cr's, were then 0.77 eV off, or 0.43 without Cr on BN, which was 2.2 eV too low. Three more were stopped unfinished.", "properties": {"electron barrier": {"bar": "missed, with an error in a change of substrate of 0.63 eV, against a bar of 0.40 and 1.31 for predicting no change", "least_change_taken_as_resolved": "0.65 eV"}, "hole barrier": {"bar": "missed, with an error in a change of substrate of 0.80 eV, against a bar of 0.40 and 1.71 for predicting no change", "least_change_taken_as_resolved": "0.8 eV"}}, "failed": {"a barrier's change between two metals on one substrate": "an error of 0.44 eV, against a bar of 0.40 and 0.38 for predicting no change", "work of separation": "an error in a change of 1.04 J/m², against a bar of 0.45 and 0.54 for predicting no change"}}, "known_limit": "Against measurements of liquid metals on crystals with a gap, this method's works of separation did worse than predicting no change. They are those of ideal, clean faces, and can be many times the measured ones, above all on diamond, SiC and nitrides. Our DFT code often warns that a k-mesh, which is shifted off Γ, lacks the crystal's symmetry. For 107 bulk crystals with that warning, the HSE06 gaps were within 0.1 eV of VASP's. Its effect on the slabs is untested.", "warnings": ["BaSrTi₂O₆ is a small ordered cell, which stands for a crystal whose mixed atoms are usually disordered. Its gap and band edges may differ from a random one's by a few tenths of an eV.", "Nothing tests how far the two crystals would react in time, or whether this interface could be grown. Other faces, endings or oxygen contents can give very different values."], "caution": "Some of these results are doubtful; see the notes after them.", "substrate": {"formula": "BaSrTi2O6", "space_group": "I4mm", "lattice_lengths_A": [5.577, 5.577, 7.928], "face": "(110)", "cells_in_the_ending": 1, "outer_planes_before_relaxing": "Ti₂O₄, BaSrO₂ at 2.0 Å", "on_the_relaxed_bare_face": "each element's outermost atom lies at a depth of 0.0 Å for O, 0.1 Å for Ti, 1.8 Å for Sr and 1.9 Å for Ba", "hse06_gap_eV": 3.31, "r2scan_rvv10_gap_without_spin_orbit_coupling_eV": 2.23, "spin_orbit_coupling_included": true, "bare_ionisation_energy_eV": 7.3, "bare_electron_affinity_eV": 4.0}, "film": {"formula": "Sb", "space_group": "R-3m", "lattice_lengths_A": [4.33, 4.33, 11.337], "face": "(01-15)", "cells_in_the_ending": 1, "outer_planes_before_relaxing": "Sb, Sb at 0.7 Å, Sb at 1.9 Å, Sb at 2.6 Å", "note": "The lattice lengths are the unstrained crystal's, and the bare levels the strained film's.", "bare_work_function_eV": 4.15}, "fit": "3 cells of Sb(01-15) on 3 of BaSrTi₂O₆(110), with [12-3-1] along [1-10], in 93.8 Å² and 186 atoms; the film is strained by +3.6% and −4.5% in the plane and −0.3% along its normal", "values": {"electron_barrier_eV": 0.5, "hole_barrier_eV": 2.81, "work_of_separation_J_per_m2": 0.38, "shortest_distance_across_A": 2.83, "interface_dipole_eV": -0.35}, "standard_errors": {}, "definitions": {"electron_barrier_eV": "The substrate's conduction edge less the Fermi level.", "hole_barrier_eV": "The Fermi level less the substrate's valence edge.", "work_of_separation_J_per_m2": "The energy to part the interface into two relaxed slabs, with the film still strained.", "shortest_distance_across_A": "The shortest distance between an atom of the substrate and one of the film.", "interface_dipole_eV": "How far joining raises the film's levels against the substrate's, from where a common vacuum level puts them."}, "search": ["the learned potential PET-MAD, with D3's dispersion, relaxed 32 placings of 2 pairs of endings, and has a work of separation of 0.42 J/m² for this one", "BaSrTi₂O₆ ends, before relaxing and in one cell of its face, in Ti₂O₄, BaSrO₂ at 2.0 Å", "Sb ends, before relaxing and in one cell of its face, in Sb, Sb at 0.7 Å, Sb at 1.9 Å, Sb at 2.6 Å", "BaSrTi₂O₆'s indices are on its ordered cell's axes, and its (110) is the (100) face of its parent perovskite"], "other_endings": ["in the same DFT with BaSrTi₂O₆ ending in BaSrO₂, Ti₂O₄ at 2.0 Å, which ranks 0.06 J/m² behind: electron barrier 2.33 eV, hole barrier 0.98 eV, dipole +0.94 eV and work of separation 0.32 J/m², with a bare ionisation energy of 4.18 eV for BaSrTi₂O₆ and Sb–O nearest across (its joined cell's furthest atom, of Sb, moved 0.30 Å; less sure, for a field in a slab and states deep in a bare slab's gap)"], "bonding": "shortest distance across 2.83 Å (Sb–O, the film's atom first); contacts within 1.17 times their covalent radii and 0.7 Å of both atoms' shortest: Sb–Ti 4.3 per nm² at 2.99–3.43 Å", "structure": {"cell_A": [[5.563, 5.591, 0.0], [-11.212, 5.591, 0.0], [0.0, 0.0, 44.8]], "symbols": "Ba Sr O O O Ti Ti O O O Ba Sr O O O Ti Ti O O O Ba Sr O O O Ti Ti O O O Ba Sr O O O Ti Ti O O O Ba Sr O O O Ti Ti O O O Ba Sr O O O Ti Ti O O O Ba Sr O O O Ti Ti O O O Ba Sr O O O Ti Ti O O O Ba Sr O O O Ti Ti O O O Ba Sr O O O Ti Ti O O O Ba Sr O O O Ti Ti O O O Ba Sr O O O Ti Ti O O O Ba Sr O O O Ti Ti O O O Ba Sr O O O Ti Ti O O O Ba Sr O O O Ti Ti O O O Sb Sb Sb Sb Sb Sb Sb Sb Sb Sb Sb Sb Sb Sb Sb Sb Sb Sb Sb Sb Sb Sb Sb Sb Sb Sb Sb Sb Sb Sb Sb Sb Sb Sb Sb Sb", "substrate_atoms": 150, "positions_from_the_learned_potential_A": [[-2.85, 8.41, 7.12], [-0.03, 5.6, 7.4], [-2.9, 5.63, 7.13], [-5.64, 2.87, 7.13], [-4.28, 9.82, 9.07], [-8.42, 5.6, 9.03], [-5.63, 8.4, 9.03], [-7.07, 4.24, 9.05], [-4.27, 7.04, 9.05], [-1.47, 7.03, 9.04], [-0.05, 5.61, 11.08], [-2.84, 8.4, 11.08], [-5.67, 2.84, 11.06], [-2.87, 5.65, 11.06], [-1.49, 7.04, 13.01], [-5.63, 8.39, 13.01], [-8.41, 5.59, 13.01], [-4.29, 7.05, 13.01], [-7.07, 4.25, 13.01], [-4.3, 9.84, 13.02], [-2.86, 8.41, 14.98], [-0.04, 5.6, 14.98], [-2.88, 5.64, 14.98], [-5.66, 2.85, 14.98], [-4.3, 9.84, 16.95], [-8.41, 5.59, 16.96], [-5.63, 8.39, 16.96], [-7.07, 4.25, 16.96], [-4.29, 7.05, 16.96], [-1.49, 7.04, 16.96], [-0.05, 5.62, 18.93], [-2.85, 8.39, 18.93], [-5.66, 2.84, 18.93], [-2.87, 5.65, 18.93], [-1.48, 7.06, 20.9], [-5.66, 8.34, 20.87], [-8.44, 5.54, 20.86], [-4.29, 7.08, 20.89], [-7.08, 4.28, 20.89], [-4.29, 9.87, 20.91], [-2.87, 8.41, 22.91], [-0.03, 5.6, 22.99], [-2.93, 5.61, 22.86], [-5.66, 2.91, 22.84], [-4.29, 9.94, 24.79], [-8.43, 5.56, 24.71], [-5.66, 8.28, 24.75], [-7.09, 4.32, 24.8], [-4.33, 7.07, 24.88], [-1.53, 7.0, 24.72], [2.77, 2.82, 7.12], [-5.62, 5.6, 7.4], [-8.49, 5.63, 7.13], [-5.67, 8.46, 7.13], [1.34, 4.23, 9.07], [2.76, 5.6, 9.03], [-0.01, 2.8, 9.03], [4.12, 4.24, 9.05], [1.35, 1.45, 9.05], [-7.07, 7.03, 9.04], [-5.64, 5.61, 11.08], [2.78, 2.81, 11.08], [-5.7, 8.43, 11.06], [-8.46, 5.65, 11.06], [-7.08, 7.04, 13.01], [-0.01, 2.79, 13.01], [2.77, 5.59, 13.01], [1.33, 1.46, 13.01], [4.11, 4.25, 13.01], [1.32, 4.25, 13.02], [2.76, 2.82, 14.98], [-5.63, 5.6, 14.98], [-8.47, 5.64, 14.98], [-5.68, 8.44, 14.98], [1.32, 4.25, 16.95], [2.77, 5.59, 16.96], [-0.01, 2.79, 16.96], [4.11, 4.25, 16.96], [1.33, 1.46, 16.96], [-7.08, 7.04, 16.96], [-5.64, 5.62, 18.93], [2.77, 2.8, 18.93], [-5.69, 8.44, 18.93], [-8.47, 5.65, 18.93], [-7.07, 7.08, 20.88], [-0.02, 2.76, 20.87], [2.76, 5.55, 20.89], [1.34, 1.49, 20.88], [4.11, 4.27, 20.9], [1.34, 4.26, 20.9], [2.75, 2.81, 22.91], [-5.63, 5.59, 22.96], [-8.45, 5.68, 22.86], [-5.68, 8.44, 22.88], [1.32, 4.31, 24.84], [2.73, 5.48, 24.76], [-0.04, 2.72, 24.74], [4.11, 4.31, 24.83], [1.31, 1.5, 24.85], [-7.05, 7.09, 24.86], [-2.82, 2.82, 7.12], [0.0, 0.01, 7.4], [2.69, 5.63, 7.13], [-0.05, 2.87, 7.13], [-4.26, 4.23, 9.07], [-2.83, 5.6, 9.03], [-5.6, 2.8, 9.03], [-1.47, 4.24, 9.05], [1.32, 7.04, 9.05], [-1.44, 1.43, 9.04], [-0.02, 0.02, 11.08], [-2.81, 2.81, 11.08], [-0.08, 2.84, 11.06], [2.72, 5.65, 11.06], [-1.46, 1.45, 13.01], [-0.04, 8.39, 13.01], [-2.82, 5.59, 13.01], [1.3, 7.05, 13.01], [-1.48, 4.25, 13.01], [-4.27, 4.25, 13.02], [-2.83, 2.82, 14.98], [-0.01, 0.01, 14.98], [2.71, 5.64, 14.98], [-0.06, 2.85, 14.98], [-4.27, 4.25, 16.95], [-2.82, 5.59, 16.96], [-0.04, 8.39, 16.96], [-1.48, 4.25, 16.96], [1.3, 7.05, 16.96], [-1.46, 1.45, 16.96], [-0.02, 0.02, 18.93], [-2.82, 2.8, 18.93], [-0.07, 2.84, 18.93], [2.72, 5.65, 18.93], [-1.45, 1.48, 20.89], [-0.05, 8.35, 20.87], [-2.84, 5.55, 20.87], [1.3, 7.07, 20.9], [-1.48, 4.27, 20.9], [-4.25, 4.26, 20.88], [-2.82, 2.8, 22.91], [5.53, 5.57, 22.99], [2.72, 5.65, 22.86], [-0.05, 2.86, 22.88], [-4.33, 4.25, 24.86], [-2.74, 5.61, 24.71], [-5.52, 2.84, 24.71], [-1.49, 4.29, 24.84], [1.23, 7.08, 24.78], [-1.42, 1.49, 24.84], [-2.86, 1.7, 37.68], [3.75, 4.73, 36.98], [0.56, 3.44, 35.85], [-2.14, 2.75, 35.11], [4.02, 5.29, 34.09], [1.31, 4.58, 33.3], [-1.56, 3.49, 31.81], [-0.53, 0.93, 31.02], [1.89, 5.28, 30.1], [-0.8, 4.6, 29.27], [-0.23, 1.43, 28.12], [2.62, 6.41, 27.61], [-10.34, 5.43, 37.68], [-3.72, 8.45, 36.98], [-6.91, 7.17, 35.85], [-9.62, 6.48, 35.11], [-3.45, 9.02, 34.09], [-6.16, 8.31, 33.3], [-9.05, 7.21, 31.81], [-8.04, 4.65, 31.02], [-5.59, 9.03, 30.17], [-8.25, 8.36, 29.3], [-7.82, 5.2, 28.11], [-4.97, 9.94, 27.53], [-6.6, 3.57, 37.68], [0.01, 6.59, 36.98], [-3.18, 5.3, 35.85], [-5.88, 4.62, 35.11], [0.28, 7.15, 34.09], [-2.43, 6.45, 33.3], [-5.33, 5.34, 31.79], [-4.27, 2.77, 31.07], [-1.85, 7.12, 30.11], [-4.56, 6.53, 29.29], [-3.97, 3.41, 28.23], [-1.11, 8.25, 27.6]], "relaxed_positions_A": [[-2.85, 8.41, 7.12], [-0.03, 5.6, 7.4], [-2.9, 5.63, 7.13], [-5.64, 2.87, 7.13], [-4.28, 9.82, 9.07], [-8.42, 5.6, 9.03], [-5.63, 8.4, 9.03], [-7.07, 4.24, 9.05], [-4.27, 7.04, 9.05], [-1.47, 7.03, 9.04], [-0.05, 5.61, 11.08], [-2.84, 8.4, 11.08], [-5.67, 2.84, 11.06], [-2.87, 5.65, 11.06], [-1.49, 7.04, 13.01], [-5.63, 8.39, 13.01], [-8.41, 5.59, 13.01], [-4.29, 7.05, 13.01], [-7.07, 4.25, 13.01], [-4.3, 9.84, 13.02], [-2.86, 8.41, 14.98], [-0.04, 5.6, 14.98], [-2.88, 5.64, 14.98], [-5.66, 2.85, 14.98], [-4.3, 9.84, 16.95], [-8.41, 5.59, 16.96], [-5.63, 8.39, 16.96], [-7.07, 4.25, 16.96], [-4.29, 7.05, 16.96], [-1.49, 7.04, 16.96], [-0.05, 5.62, 18.93], [-2.85, 8.39, 18.93], [-5.66, 2.84, 18.93], [-2.87, 5.65, 18.93], [-1.48, 7.06, 20.89], [-5.66, 8.34, 20.88], [-8.44, 5.54, 20.87], [-4.28, 7.07, 20.89], [-7.08, 4.27, 20.88], [-4.28, 9.86, 20.91], [-2.87, 8.41, 22.92], [-0.03, 5.6, 23.0], [-2.93, 5.62, 22.86], [-5.66, 2.9, 22.84], [-4.28, 9.94, 24.78], [-8.43, 5.56, 24.72], [-5.67, 8.29, 24.76], [-7.09, 4.31, 24.8], [-4.32, 7.07, 24.88], [-1.53, 6.99, 24.72], [2.77, 2.82, 7.12], [-5.62, 5.6, 7.4], [-8.49, 5.63, 7.13], [-5.67, 8.46, 7.13], [1.34, 4.23, 9.07], [2.76, 5.6, 9.03], [-0.01, 2.8, 9.03], [4.12, 4.24, 9.05], [1.35, 1.45, 9.05], [-7.07, 7.03, 9.04], [-5.64, 5.61, 11.08], [2.78, 2.81, 11.08], [-5.7, 8.43, 11.06], [-8.46, 5.65, 11.06], [-7.08, 7.04, 13.01], [-0.01, 2.79, 13.01], [2.77, 5.59, 13.01], [1.33, 1.46, 13.01], [4.11, 4.25, 13.01], [1.32, 4.25, 13.02], [2.76, 2.82, 14.98], [-5.63, 5.6, 14.98], [-8.47, 5.64, 14.98], [-5.68, 8.44, 14.98], [1.32, 4.25, 16.95], [2.77, 5.59, 16.96], [-0.01, 2.79, 16.96], [4.11, 4.25, 16.96], [1.33, 1.46, 16.96], [-7.08, 7.04, 16.96], [-5.64, 5.62, 18.93], [2.77, 2.8, 18.93], [-5.69, 8.44, 18.93], [-8.47, 5.65, 18.93], [-7.06, 7.07, 20.88], [-0.03, 2.75, 20.88], [2.74, 5.55, 20.89], [1.34, 1.49, 20.88], [4.12, 4.27, 20.9], [1.35, 4.26, 20.89], [2.75, 2.81, 22.92], [-5.63, 5.58, 22.98], [-8.44, 5.68, 22.86], [-5.68, 8.44, 22.89], [1.32, 4.3, 24.84], [2.73, 5.49, 24.77], [-0.04, 2.72, 24.74], [4.11, 4.31, 24.84], [1.32, 1.49, 24.84], [-7.05, 7.08, 24.85], [-2.82, 2.82, 7.12], [0.0, 0.01, 7.4], [2.69, 5.63, 7.13], [-0.05, 2.87, 7.13], [-4.26, 4.23, 9.07], [-2.83, 5.6, 9.03], [-5.6, 2.8, 9.03], [-1.47, 4.24, 9.05], [1.32, 7.04, 9.05], [-1.44, 1.43, 9.04], [-0.02, 0.02, 11.08], [-2.81, 2.81, 11.08], [-0.08, 2.84, 11.06], [2.72, 5.65, 11.06], [-1.46, 1.45, 13.01], [-0.04, 8.39, 13.01], [-2.82, 5.59, 13.01], [1.3, 7.05, 13.01], [-1.48, 4.25, 13.01], [-4.27, 4.25, 13.02], [-2.83, 2.82, 14.98], [-0.01, 0.01, 14.98], [2.71, 5.64, 14.98], [-0.06, 2.85, 14.98], [-4.27, 4.25, 16.95], [-2.82, 5.59, 16.96], [-0.04, 8.39, 16.96], [-1.48, 4.25, 16.96], [1.3, 7.05, 16.96], [-1.46, 1.45, 16.96], [-0.02, 0.02, 18.93], [-2.82, 2.8, 18.93], [-0.07, 2.84, 18.93], [2.72, 5.65, 18.93], [-1.44, 1.48, 20.89], [-0.06, 8.35, 20.88], [-2.84, 5.55, 20.87], [1.31, 7.07, 20.89], [-1.48, 4.27, 20.9], [-4.25, 4.26, 20.87], [-2.83, 2.8, 22.92], [5.52, 5.57, 23.0], [2.72, 5.65, 22.87], [-0.05, 2.87, 22.88], [-4.33, 4.25, 24.83], [-2.75, 5.61, 24.71], [-5.54, 2.84, 24.72], [-1.5, 4.29, 24.85], [1.23, 7.08, 24.78], [-1.41, 1.49, 24.83], [-2.84, 1.71, 37.72], [3.77, 4.74, 37.02], [0.58, 3.45, 35.89], [-2.12, 2.76, 35.14], [4.04, 5.3, 34.12], [1.33, 4.59, 33.34], [-1.56, 3.49, 31.83], [-0.54, 0.95, 31.0], [1.91, 5.29, 30.15], [-0.77, 4.64, 29.32], [-0.22, 1.42, 28.09], [2.61, 6.41, 27.61], [-10.32, 5.44, 37.72], [-3.7, 8.46, 37.02], [-6.89, 7.18, 35.89], [-9.6, 6.49, 35.14], [-3.43, 9.02, 34.12], [-6.14, 8.32, 33.34], [-9.07, 7.2, 31.83], [-8.06, 4.66, 31.0], [-5.58, 9.04, 30.2], [-8.24, 8.39, 29.35], [-7.84, 5.2, 28.08], [-4.98, 9.93, 27.52], [-6.58, 3.58, 37.72], [0.03, 6.6, 37.02], [-3.16, 5.31, 35.89], [-5.86, 4.63, 35.14], [0.31, 7.16, 34.12], [-2.41, 6.46, 33.34], [-5.35, 5.33, 31.79], [-4.26, 2.8, 31.05], [-1.83, 7.14, 30.13], [-4.55, 6.56, 29.32], [-3.94, 3.42, 28.21], [-1.08, 8.27, 27.59]], "largest_force_eV_per_A": 0.015}, "notes_on_the_results": {"warnings": ["Sb has few states at its Fermi level, which its faces, strain or doping can therefore move, and it's calculated without spin–orbit coupling."]}, "run_times": ["structure search with the learned potential PET-MAD and D3 (186 atoms): 765 s on 16 vCPUs (AMD EPYC).", "r²SCAN+rVV10 potentials and edges of a bulk crystal in our DFT code (10 atoms): 10 s on 16 vCPUs (AMD EPYC).", "HSE06 band edges of a bulk crystal in our DFT code (10 atoms): 11 s on 16 vCPUs (AMD EPYC).", "r²SCAN+rVV10 relaxation of a slab in our DFT code, 5 runs (36 to 186 atoms): 44 to 692 s each on 16 vCPUs (AMD EPYC, Intel Xeon).", "r²SCAN+rVV10 single point of a slab in our DFT code, 4 runs (150 to 186 atoms): 278 to 1,434 s each on 60 vCPUs (AMD EPYC, Intel Xeon).", "r²SCAN+rVV10 single point of a slab in our DFT code (36 atoms): 78 s on 16 vCPUs (AMD EPYC)."]}